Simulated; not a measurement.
{"series": "Pairs of an interstitial H with a defect on a site of Zn in zinc-blende ZnS, at the charge 0", "what_changes": "the partner", "about": "These values are gathered from the members' own records, and the series may have further members that aren't given here. A pair of members is compared in the methods that have both. The methods disagree on it if two put it in opposite orders, each by more than any stated margin, and it's otherwise too close to tell if one is within that margin. Signs are counted likewise. A percentage is null where the mean size is within the margin. Agreement between methods doesn't show that they're right.", "quantities": [{"quantity": "the relaxation volume, in Å³", "methods_and_checks": ["Plane-wave PAW DFT, from supercells' stresses, with each method on its own lattice. Against measurements, and as a share of their mean size, HSE06 missed the volumes of 12 dopants in Si, Ge, GaAs and diamond by 20% on average, the pressure shifts of 16 levels in Si, Ge, GaAs and InP by 19%, and the traceless dipoles of 6 defects in Si and diamond by 26%, with every clear sign right. Most of those levels' shifts are largely the band's own. No other host was checked, and so no oxide or nitride."], "members": [{"member": "Ag on a site of Zn", "HSE06": 16.0, "DD-r²SCAN": 15.6, "r²SCAN": 15.3}, {"member": "Al on a site of Zn", "HSE06": 0.7, "DD-r²SCAN": 1.3, "r²SCAN": 1.8}, {"member": "Na on a site of Zn", "HSE06": 16.7, "DD-r²SCAN": 15.3, "r²SCAN": 15.4}], "agreement": {"margin": 0.7, "all methods": {"on_each_member's_sign": {"agree": 2, "disagree": 0, "too_close_to_tell": 1}, "on_each_pair's_order": {"agree": 2, "disagree": 0, "too_close_to_tell": 1}}, "DD-r²SCAN against HSE06": {"on_each_member's_sign": {"agree": 2, "disagree": 0, "too_close_to_tell": 1}, "on_each_pair's_order": {"agree": 2, "disagree": 0, "too_close_to_tell": 1}, "mean_difference": -0.4, "mean_absolute_difference_as_percent_of_the_mean_size": 7.2, "mean_absolute_difference_in_changes_between_members_as_percent_of_their_mean_size": 12.5}, "r²SCAN against HSE06": {"on_each_member's_sign": {"agree": 2, "disagree": 0, "too_close_to_tell": 1}, "on_each_pair's_order": {"agree": 2, "disagree": 0, "too_close_to_tell": 1}, "mean_difference": -0.3, "mean_absolute_difference_as_percent_of_the_mean_size": 9.3, "mean_absolute_difference_in_changes_between_members_as_percent_of_their_mean_size": 15.0}}}]}